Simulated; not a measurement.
{"reaction": "TaHF4 + SiH4 → TaH2F3 + SiH3F", "what": "Exchange of ligands in the gas: F on Ta changes places with H on the Si of SiH4.", "about": "One reaction of two uncharged molecules in the gas. The first is a precursor for atomic layer or chemical vapour deposition, a fragment of one or the product of its earlier exchanges, and the other a co-reactant, etchant, by-product or radical that it may meet. Such reactions run where doses overlap, and are only analogues of those on a surface. The reaction was listed by rule, so the same pair may react faster in another way, and its molecules may never have been made. Each is taken as a monomer, though some, such as BH3 and many of Al's, dimerise. Formulas show which atoms are joined, and no multiple bonds.", "method": {"program": "PySCF 2.15.1, in Gaussian basis sets with density fitting. Elements beyond Kr have scalar-relativistic core potentials, and lighter ones no relativity.", "search": "The learned potential OrbMol-v2 searched each molecule's shapes, conformers and spins. It sought the path from random guesses with the bonds half made, and by drawing the free molecules together, and followed each saddle down on both sides. Isomers of one complex are taken to interconvert freely.", "structures": "The lowest few forms of each molecule and the lowest path's saddles were relaxed in ωB97X-D3(BJ), in def2-TZVP with def2-SVP on C and H. So were that path's intermediates, and the reactants' complex and the deepest one where the potential binds them by over 34 kJ/mol, in one whole spin. That functional also gave the harmonic vibrations (by finite differences), the dipoles, the Mayer bond orders and the Hirshfeld charges, whose free atoms are spherical, spin-restricted Hartree–Fock ones.", "energies": "Single points on those structures in def2-TZVPD, with no counterpoise correction. ωB97M-V is the main method, and each molecule has the spin that is lowest in it. Open shells are unrestricted, and so is a singlet saddle, pair's complex or molecule with a partly filled d shell, where ωB97X-D3(BJ) finds that lower. Those states were tested for stability only in that functional, from which the others start. The d⁰ molecules of Cr, Ru and Os were tested too, unless a doubt says otherwise, but are taken as open shells only where all four functionals prefer that by 8 kJ/mol or more, since exact exchange favours it. Other singlet molecules are restricted and untested. r²SCAN has no exact exchange, and usually puts barriers too low. Spin–orbit coupling is left out, but for the levels of free O, OH and halogen atoms, which are from separate first-order PBE0 runs in our DFT code.", "CCSD(T)": "On restricted Hartree–Fock orbitals with a frozen core, in def2-TZVPP, plus MP2's change on going to def2-QZVPP. It isn't extrapolated to a complete basis. Transition metals' outer s and p shells, and the d shells of Ga to Br and In to I, are correlated in these valence bases with no counterpoise correction, which overbinds their saddles and complexes (by up to 26 kJ/mol, or 39%, in a few tests in MP2).", "thermal_terms": "Ideal gases at 1 bar, of rigid rotors with unscaled harmonic vibrations, each in one conformer. The entropy of modes under about 100 cm⁻¹ is damped by Grimme's formula. All the methods share these terms.", "rates": "Transition-state theory from the free reactants over each saddle, with Eckart's tunnelling. That is in series with their meeting, as hard spheres 5 Å across, and with the products' parting, by detailed balance with such a meeting (or for a single product, with its falling apart at kT/h). They're forward rates, in the limit of high pressure, with any complex in a steady state. An error of 10 kJ/mol changes one eightfold at 300 °C. The shared entropies' error can be tenfold too, and isn't in the spread."}, "known_errors": ["Against measurements on small molecules, ωB97M-V missed three of our five marks. Its reaction enthalpies are off by 7 kJ/mol on average (8%) in 27 cases with no transition metal, which passed, and by 20 (24%) in 14 with one, which missed. Its 16 rates of abstraction are off threefold on average, which passed. Its 12 other rates are off twentyfold, and their changes between like cases by 106%, which missed. The worst are its only two of transition metals: Ti(NMe2)4 with NH3 is ten million times too slow, for no known reason, and Fe(CO)4 with H2, which changes spin, 20,000 times too fast. Its 20 activation energies are off by 7 kJ/mol (42%), which missed. In that order CCSD(T), which lacks that Ti case, is off by 6%, 16%, elevenfold, eightfold and 21%. Four more cases have no calculated rate. Nearly all the rates are of silanes and germanes, and none is of Mo, W, Ru, Rh or Ir, nor of an exchange between centres, a silylation, an addition to an oxo or a transfer of O.", "In 47 random cases with a rate, most of them small, a separate search from other random starts gave one over ten times higher in 1 (2%), by 300,000 times, and over ten times lower in 2.", "DFT refines only the potential's lowest saddle for a stage, unless that fails. "], "molecules": {"TaHF4": {"spin": "singlet", "reacting_bonds": ["Ta–F 1.85 Å, order 1.06"], "charges_e": ["Ta +0.94"], "dipole_D": 0.06, "symmetry_number": 2}, "SiH4": {"spin": "singlet", "reacting_bonds": ["Si–H 1.48 Å, order 0.96"], "charges_e": ["Si +0.29"], "dipole_D": 0.0, "symmetry_number": 12}, "TaH2F3": {"spin": "singlet", "reacting_bonds": ["Ta–H 1.75 Å, order 0.97"], "charges_e": ["Ta +0.84"], "dipole_D": 0.05, "symmetry_number": 2}, "SiH3F": {"spin": "singlet", "reacting_bonds": ["Si–F 1.61 Å, order 1.06"], "charges_e": ["Si +0.43"], "dipole_D": 1.32, "symmetry_number": 3}}, "reaction_enthalpy_at_298_K_kJ_mol": {"ωB97M-V": 61.9, "PW6B95-D3(BJ)": 62.3, "PBE0-D3(BJ)": 64.9, "r²SCAN-D4": 70.6, "CCSD(T)": 62.6, "range": "8.7 kJ/mol, 13% of their mean size", "signs": "agree"}, "of_which_zero_point_kJ_mol": 3.2, "reaction_entropy_at_298_K_J_mol_K": 13.8, "ωB97M-V_reaction_free_energy_at_1_bar_kJ_mol": {"100 °C": 56.7, "200 °C": 55.5, "300 °C": 54.2, "400 °C": 53.0}, "paths": [{"whole_spin": "singlet", "tries": 192, "path": "The lowest found. A lower one may exist.", "stages": [{"saddle_between": "the reactants' complex and the products' complex, by descents in DFT", "imaginary_mode_cm-1": "314i", "enthalpy_over_the_free_reactants_at_298_K_kJ_mol": {"ωB97M-V": 78.8, "PW6B95-D3(BJ)": 75.0, "PBE0-D3(BJ)": 77.6, "r²SCAN-D4": 77.4, "CCSD(T)": 78.5, "range": "3.8 kJ/mol, 5% of their mean size", "signs": "agree"}, "of_which_zero_point_kJ_mol": 8.2, "entropy_at_298_K_J_mol_K": -142.9, "parting": ["Ta–F 2.10 Å, order 0.46", "Si–H 1.72 Å, order 0.41"], "forming": ["Ta–H 1.87 Å, order 0.53", "Si–F 1.84 Å, order 0.55"], "other_bonds_between_the_two": ["Ta–Si 3.05 Å, order 0.20"], "charge_on_the_first_reactants_atoms_e": -0.03, "structure_Å": "Ta 0.00 0.00 0.00; F -0.32 -0.31 -1.81; F -0.96 -1.86 0.14; F 0.46 -0.46 1.75; F 1.71 0.67 -0.33; H -0.54 1.64 0.17; Si -2.65 -1.35 0.67; H -1.80 0.13 0.49; H -2.74 -2.70 1.28; H -3.32 -1.26 -0.64; H -3.37 -0.51 1.68"}], "lowest_complexes_found": [{"what": "the products' complex", "enthalpy_over_the_free_reactants_at_298_K_kJ_mol": {"ωB97M-V": 29.4, "PW6B95-D3(BJ)": 31.2, "PBE0-D3(BJ)": 37.6, "r²SCAN-D4": 39.7, "range": "10.3 kJ/mol, 30% of their mean size", "signs": "agree"}, "entropy_at_298_K_J_mol_K": -126.9, "parting": ["Ta–F 2.40 Å, order 0.18", "Si–H 2.54 Å, order 0.04"], "forming": ["Ta–H 1.77 Å, order 0.92", "Si–F 1.65 Å, order 0.88"], "charge_on_the_first_reactants_atoms_e": -0.13}]}], "rates": {"°C": [100, 200, 300, 400], "log10_rate_constant_cm3_per_molecule_and_s": {"ωB97M-V": [-24.9, -22.5, -20.9, -19.7], "PW6B95-D3(BJ)": [-24.4, -22.1, -20.5, -19.4], "PBE0-D3(BJ)": [-24.8, -22.4, -20.8, -19.6], "r²SCAN-D4": [-24.7, -22.3, -20.7, -19.6], "CCSD(T)": [-24.9, -22.4, -20.8, -19.7], "range": [0.5, 0.4, 0.4, 0.3]}, "ωB97M-V_log10_chance_per_collision": [-15.6, -13.2, -11.6, -10.4], "ωB97M-V_limited_at_300_°C_by": "a saddle", "ωB97M-V_tunnelling_factor_at_the_highest_saddle": [1.1, 1.0, 1.0, 1.0]}, "run_times": ["search over shapes, conformers and spins, with the learned potential OrbMol-v2, 4 runs (5 to 6 atoms): 13 to 38 s each on 4 vCPUs (AMD EPYC, Intel Xeon).", "ωB97X-D3(BJ) relaxations and vibrations, and single points in four functionals, in PySCF, 3 runs (6 atoms): 101 to 149 s each on 8 vCPUs (AMD EPYC, Intel Xeon).", "ωB97X-D3(BJ) relaxations and vibrations, and single points in four functionals, in PySCF, 2 runs (5 atoms): 24 to 30 s each on 4 vCPUs (AMD EPYC).", "search for a reaction's path, with the learned potential OrbMol-v2, 2 runs (11 atoms): 265 to 574 s each on 16 vCPUs (AMD EPYC, Intel Xeon).", "ωB97X-D3(BJ) saddle search and vibrations, and single points in four functionals, in PySCF (11 atoms): 1,481 s on 8 vCPUs (AMD EPYC).", "ωB97X-D3(BJ) relaxation of a complex, its vibrations, and single points in four functionals, in PySCF (11 atoms): 548 s on 8 vCPUs (Intel Xeon).", "CCSD(T) in a triple-zeta basis, and MP2 in that and a quadruple-zeta one, in PySCF (11 atoms): 1,001 s on 16 vCPUs (AMD EPYC).", "CCSD(T) in a triple-zeta basis, and MP2 in that and a quadruple-zeta one, in PySCF, 2 runs (6 atoms): 172 to 214 s each on 8 vCPUs (AMD EPYC, Intel Xeon).", "CCSD(T) in a triple-zeta basis, and MP2 in that and a quadruple-zeta one, in PySCF, 2 runs (5 atoms): 18 to 38 s each on 4 vCPUs (AMD EPYC).", "search for forms with the ligands in other places, with the learned potential OrbMol-v2 (6 atoms): 34 s on 4 vCPUs (AMD EPYC)."]}